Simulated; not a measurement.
{"series": "F at the Σ11 (113)[1-10] symmetric tilt boundary of fcc metals", "what_changes": "the host", "about": "These values are gathered from the members' own records, and the series may have further members that aren't given here. A pair of members is compared in the methods that have both. The methods disagree on it if two put it in opposite orders, each by more than any stated margin, and it's otherwise too close to tell if one is within that margin. Signs are counted likewise. A percentage is null where the mean size is within the margin. Agreement between methods doesn't show that they're right.", "quantities": [{"quantity": "segregation energy, in eV: the guest's lowest form at the boundary less its lowest in the bulk, so negative where it's bound", "methods_and_checks": ["r²SCAN relaxations, from a learned potential's search, with the other methods as single points on those structures, scaled to their own lattices. They're at 0 K, with one guest in a small periodic cell. In our tests on 14 cases in metals, twice the area moved the lowest segregation energy by 0.04 eV on average (6% of the mean size, and at most 0.20 eV), and the change in the work of separation by 0.05 eV on average (5% of the mean size, and at most 0.39 eV). Harder searches on other potentials found a form over 0.05 eV lower, in the bulk or at the boundary, in none of 40 random cases, and on the faces in 1 of 40. This sort missed its lab check, of segregation energies in metals. Differences between guests' enthalpies in one metal were off by 0.43 eV, or 139% of their measured size. The median of three of our higher-energy boundaries stood for a polycrystal. Ours is the lowest site's energy at 0 K, while a measurement is made hot, and averages over many sites."], "members": [{"member": "Al", "r²SCAN": -0.54, "PBEsol": -0.43, "RPBE": -0.45}, {"member": "Cu", "r²SCAN": -0.47, "PBEsol": -0.43, "RPBE": -0.4}, {"member": "Rh", "r²SCAN": -0.81, "PBEsol": -0.8, "RPBE": -0.74}, {"member": "Ir", "r²SCAN": -1.23, "PBEsol": -1.09, "RPBE": -1.08}, {"member": "Au", "r²SCAN": -0.12, "PBEsol": -0.16, "RPBE": -0.16}], "agreement": {"margin": 0.05, "all methods": {"on_each_member's_sign": {"agree": 5, "disagree": 0}, "on_each_pair's_order": {"agree": 9, "disagree": 0, "too_close_to_tell": 1}}, "PBEsol against r²SCAN": {"on_each_member's_sign": {"agree": 5, "disagree": 0}, "on_each_pair's_order": {"agree": 9, "disagree": 0, "too_close_to_tell": 1}, "mean_difference": 0.052, "mean_absolute_difference_as_percent_of_the_mean_size": 10.7, "mean_absolute_difference_in_changes_between_members_as_percent_of_their_mean_size": 18.0}, "RPBE against r²SCAN": {"on_each_member's_sign": {"agree": 5, "disagree": 0}, "on_each_pair's_order": {"agree": 9, "disagree": 0, "too_close_to_tell": 1}, "mean_difference": 0.068, "mean_absolute_difference_as_percent_of_the_mean_size": 13.2, "mean_absolute_difference_in_changes_between_members_as_percent_of_their_mean_size": 15.6}}}, {"quantity": "change in the ideal work of separation, in eV for each guest, when the boundary is parted into two free faces, with the guest in its lowest form on or just under either face", "methods_and_checks": ["r²SCAN relaxations, from a learned potential's search, with the other methods as single points on those structures, scaled to their own lattices. They're at 0 K, with one guest in a small periodic cell. In our tests on 14 cases in metals, twice the area moved the lowest segregation energy by 0.04 eV on average (6% of the mean size, and at most 0.20 eV), and the change in the work of separation by 0.05 eV on average (5% of the mean size, and at most 0.39 eV). Harder searches on other potentials found a form over 0.05 eV lower, in the bulk or at the boundary, in none of 40 random cases, and on the faces in 1 of 40. This sort passed its lab check, of the sign of a guest's effect on cohesion in metals. Most of those measurements are loose, and the size of the change is unchecked."], "members": [{"member": "Al", "r²SCAN": -1.43, "PBEsol": -1.48, "RPBE": -1.44}, {"member": "Cu", "r²SCAN": -2.32, "PBEsol": -2.44, "RPBE": -2.22}, {"member": "Rh", "r²SCAN": -3.44, "PBEsol": -3.73, "RPBE": -3.44}, {"member": "Ir", "r²SCAN": -3.71, "PBEsol": -4.01, "RPBE": -3.75}, {"member": "Au", "r²SCAN": -1.07, "PBEsol": -1.34, "RPBE": -1.07}], "agreement": {"margin": 0.05, "all methods": {"on_each_member's_sign": {"agree": 5, "disagree": 0}, "on_each_pair's_order": {"agree": 10, "disagree": 0}}, "PBEsol against r²SCAN": {"on_each_member's_sign": {"agree": 5, "disagree": 0}, "on_each_pair's_order": {"agree": 10, "disagree": 0}, "mean_difference": -0.206, "mean_absolute_difference_as_percent_of_the_mean_size": 8.6, "mean_absolute_difference_in_changes_between_members_as_percent_of_their_mean_size": 9.2}, "RPBE against r²SCAN": {"on_each_member's_sign": {"agree": 5, "disagree": 0}, "on_each_pair's_order": {"agree": 10, "disagree": 0}, "mean_difference": 0.01, "mean_absolute_difference_as_percent_of_the_mean_size": 1.3, "mean_absolute_difference_in_changes_between_members_as_percent_of_their_mean_size": 4.0}}}]}